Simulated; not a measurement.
{"formula": "CsZrPS5", "space_group": "P-1", "property": "band gap", "method": {"name": "HSE06, without phonons or spin–orbit coupling, but for the values that name the coupling", "program": "dft", "known_error": "In our tests on 150 semiconductors to which it gave 1 to 4 eV, HSE06 missed the measured gap by 0.3 eV on average, and was up to about 1 eV too narrow in ionic ones."}, "notes": ["Coordinates of k are in the reciprocal axes of the conventional cell."], "caution": "The crystal's structure or ground state is in some doubt; see the notes after the results.", "values": {"band_gap_eV": 2.72, "gap_type": "indirect", "valence_top_at": "zone-boundary point k = (0, 0.5, −0.5)", "conduction_bottom_at": "zone-boundary point k = (0, 0, 0.5)", "least_direct_gap_eV": 2.83, "least_direct_gap_at": "zone-boundary point k = (0, 0, 0.5)", "band_gap_with_spin_orbit_eV": 2.72}, "structure": {"cell": {"a": 6.633, "b": 7.526, "c": 9.255, "alpha": 104.8, "beta": 97.99, "gamma": 91.69}, "sites": [["Cs", "2i", 0.2369, 0.1729, 0.4858], ["Zr", "2i", -0.002, 0.2271, 0.0012], ["P", "2i", 0.2187, 0.5916, 0.2707], ["S", "2i", 0.0919, 0.446, 0.8227], ["S", "2i", 0.1667, 0.9647, 0.8658], ["S", "2i", 0.2587, 0.6662, 0.4939], ["S", "2i", 0.3388, 0.7857, 0.1784], ["S", "2i", 0.3361, 0.3458, 0.1766]], "relaxed_in": "r²SCAN+rVV10", "starting_structure": "a guess, made by putting other elements into another crystal's structure, and relaxing or resizing it with learned potentials"}, "ground_state": {"method": "r²SCAN+rVV10", "program": "dft", "energy_above_hull_meV_per_atom": 0, "band_gap_eV": 2.08, "magnetic_order": "none"}, "notes_on_the_results": {"notes": ["Spin–orbit coupling doesn't change the gap in r²SCAN on this structure, and so is taken not to change HSE06's.", "The remaining notes are on the crystal's structure and ground state.", "The crystal's relaxation moved far from the starting structure."]}, "run_times": {"this_property": ["HSE06 single point with band energies (16 atoms, 24 k-points, bands at 6 k-points): 14 s on 32 vCPUs (AMD EPYC).", "r²SCAN single point (16 atoms, 24 k-points): 15 s on 4 vCPUs (Intel Xeon).", "r²SCAN single point (16 atoms, 96 k-points): 9 s on 16 vCPUs (AMD EPYC).", "r²SCAN single point with band energies, 3 runs (16 atoms, 24 k-points): from 5 s (bands at 15 k-points) to 8 s (bands at 105 k-points) on 16 vCPUs (AMD EPYC), summing to 20 s.", "r²SCAN+SOC single point with band energies (16 atoms, 24 k-points, with a search for the band edges over many further k-points): 11 s on 16 vCPUs (AMD EPYC).", "Together these used 19 vCPU-minutes.", "Of these, the runs added for a study of the band edges with spin–orbit coupling (methods run: r²SCAN, r²SCAN+SOC) used 12 vCPU-minutes.", "A calculation may also rest on runs that weren't added for it."]}}